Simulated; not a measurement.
{"material": "P6₃/mmc Na₃P(10-11) on Pca2₁ HfO₂(100)", "family": "junctions of semiconductors and insulators", "design": {"substrate": "HfO2 Pca2_1", "film": "Na3P", "fit": 1}, "method": "One abrupt interface between two stoichiometric slabs in vacuum, at 0 K, with the film strained to the substrate. Indices are on the axes of each space group's standard setting. Each crystal was relaxed beforehand in r²SCAN+rVV10 in VASP. The learned potential PET-MAD ranked its faces and endings, and with D3 chose the arrangement, and but for magnetic metals and some other magnets set the film's thinning and inner displacements and each slab's far face, which DFT holds as they are. r²SCAN+rVV10 in our DFT code (PAW, 480 eV, dipole correction) relaxed up to 6 Å on each side of the interface, and the same atoms of each slab alone, for up to three pairs of endings. The values are those of the pair with the highest work of separation less the cost of its two cuts, which is the potential's less what the bare slabs gain in DFT. Band edges are those of the unstrained bulk crystals in HSE06, plus any spin–orbit shift from r²SCAN in VASP, lined up by the atoms' potentials in each slab's middle, and followed to the interface along any field there.", "check_against_measurements": {"summary": "The valence offsets were compared with published measurements on 103 pairs, whatever face was measured, and the conduction offsets on 40, many of them derived from measured gaps. They were 0.91 and 0.93 eV off (root mean square). Half of the valence offsets were within 0.38 eV, but 19 missed by over 1 eV, and the worst by 3.9 eV. Sorted afterwards, those with a face that is said to be made neutral by a partly filled plane, or with a warning of a field, did no better than predicting no change, and those with a gap of over 6 eV were about 1.2 eV off. The work and the dipole are unchecked. About a fifth of the library was added after this comparison: most of its magnets, ordered alloys and semimetals, every crystal of over 24 atoms, and those with Pr, Nd or a noble gas.", "properties": {"valence offset": {"bar": "missed, with a mean error in a change of 0.92 eV, against a bar of 0.35 and 1.76 for predicting no change", "least_change_taken_as_resolved": "0.95 eV"}, "conduction offset": {"bar": "missed, with a mean error in a change of 0.70 eV, against a bar of 0.35 and 1.42 for predicting no change", "least_change_taken_as_resolved": "0.95 eV"}}}, "warnings": ["Nothing tests how far the two crystals would react in time, or whether this interface could be grown. Other faces, endings or oxygen contents can give very different values."], "caution": "Some of these results are doubtful; see the notes after them.", "substrate": {"formula": "HfO2", "space_group": "Pca2_1", "lattice_lengths_A": [5.223, 5.015, 5.037], "face": "(100)", "cells_in_the_ending": 1, "outer_planes_before_relaxing": "O, O at 0.5 Å, Hf at 1.1 Å, Hf at 1.4 Å (the cut goes through a plane of O₂, and leaves it partly filled, with O)", "on_the_relaxed_bare_face": "each element's outermost atom lies at a depth of 0.0 Å for O and 0.9 Å for Hf", "hse06_gap_eV": 6.04, "r2scan_rvv10_gap_without_spin_orbit_coupling_eV": 4.95, "spin_orbit_coupling_included": true, "bare_ionisation_energy_eV": 8.8, "bare_electron_affinity_eV": 2.76}, "film": {"formula": "Na3P", "space_group": "P6_3/mmc", "lattice_lengths_A": [4.899, 4.899, 8.735], "face": "(10-11)", "cells_in_the_ending": 1, "outer_planes_before_relaxing": "Na, Na₂ at 0.6 Å, P at 1.3 Å, P at 1.9 Å", "on_the_relaxed_bare_face": "each element's outermost atom lies at a depth of 0.0 Å for Na and 1.2 Å for P", "note": "The lattice lengths are the unstrained crystal's, and the bare levels the strained film's.", "hse06_gap_eV": 1.16, "r2scan_rvv10_gap_without_spin_orbit_coupling_eV": 1.0, "spin_orbit_coupling_included": false, "bare_ionisation_energy_eV": 3.11, "bare_electron_affinity_eV": 1.95}, "fit": "2 cells of Na₃P(10-11) on 4 of HfO₂(100), with [1-210] along [001], in 101.0 Å² and 264 atoms; the film is strained by +3.3% and +2.8% in the plane and −1.7% along its normal", "values": {"valence_offset_eV": 3.99, "conduction_offset_eV": -0.89, "work_of_separation_J_per_m2": 0.73, "shortest_distance_across_A": 2.31, "interface_dipole_eV": -1.7, "alignment": "straddling (type I), with the lower conduction edge in Na₃P and the higher valence edge in Na₃P"}, "standard_errors": {}, "definitions": {"valence_offset_eV": "The film's valence edge less the substrate's.", "conduction_offset_eV": "The film's conduction edge less the substrate's.", "work_of_separation_J_per_m2": "The energy to part the interface into two relaxed slabs, with the film still strained.", "shortest_distance_across_A": "The shortest distance between an atom of the substrate and one of the film.", "interface_dipole_eV": "How far joining raises the film's levels against the substrate's, from where a common vacuum level puts them."}, "search": ["the learned potential PET-MAD, with D3's dispersion, relaxed 32 placings of 2 pairs of endings, and has a work of separation of 0.90 J/m² for this one", "HfO₂ ends, before relaxing and in one cell of its face, in O, O at 0.5 Å, Hf at 1.1 Å, Hf at 1.4 Å (the cut goes through a plane of O₂, and leaves it partly filled, with O)", "Na₃P ends, before relaxing and in one cell of its face, in Na, Na₂ at 0.6 Å, P at 1.3 Å, P at 1.9 Å"], "other_endings": ["in the same DFT with Na₃P ending in Na, Na₂ at 1.3 Å, P at 1.9 Å, P at 2.6 Å, which ranks 0.10 J/m² behind: valence offset +3.83 eV, conduction offset −1.06 eV, dipole −1.92 eV and work of separation 0.68 J/m², with a bare ionisation energy of 3.05 eV for Na₃P and Na–O nearest across (its joined cell's furthest atom, of Na, moved 1.65 Å; less sure, for a rearranged joined cell and a rearranged bare slab)"], "bonding": "shortest distance across 2.31 Å (Na–O, the film's atom first); contacts within 1.17 times their covalent radii and 0.7 Å of both atoms' shortest: Na–O 8.9 per nm² at 2.31–2.58 Å, P–Hf 2.0 per nm² at 2.69–3.20 Å, Na–Hf 1.0 per nm² at 3.11 Å", "structure": {"cell_A": [[0.0, 5.037, 0.0], [-20.059, 0.0, 0.0], [0.0, 0.0, 56.0]], "symbols": "O O Hf Hf O O O O Hf Hf O O O O Hf Hf O O O O Hf Hf O O O O Hf Hf O O O O Hf Hf O O O O Hf Hf O O O O Hf Hf O O O O Hf Hf O O O O Hf Hf O O O O Hf Hf O O O O Hf Hf O O O O Hf Hf O O O O Hf Hf O O O O Hf Hf O O O O Hf Hf O O O O Hf Hf O O O O Hf Hf O O O O Hf Hf O O O O Hf Hf O O O O Hf Hf O O O O Hf Hf O O O O Hf Hf O O O O Hf Hf O O O O Hf Hf O O O O Hf Hf O O O O Hf Hf O O O O Hf Hf O O Na Na Na P P Na Na Na Na Na Na P P Na Na Na Na Na Na P P Na Na Na Na Na Na P P Na Na Na Na Na Na P P Na Na Na Na Na Na P P Na Na Na Na Na Na P P Na Na Na Na Na Na P P Na Na Na Na Na Na P P Na Na Na Na Na Na P P Na Na Na Na Na Na P P Na Na Na Na Na Na P P Na Na Na", "substrate_atoms": 168, "positions_from_the_learned_potential_A": [[-10.01, 3.82, 7.54], [-12.58, 1.13, 7.73], [-13.84, 2.53, 8.48], [-11.25, 4.99, 8.66], [-12.32, 3.43, 9.34], [-14.96, 1.29, 9.59], [-14.93, 3.79, 10.13], [-12.31, 0.84, 10.47], [-11.23, 2.52, 11.07], [-13.87, 5.01, 11.39], [-12.86, 3.27, 11.96], [-10.21, 1.26, 12.38], [-10.22, 3.77, 12.69], [-12.9, 0.69, 13.18], [-13.88, 2.52, 13.7], [-11.19, 0.0, 14.04], [-12.18, 3.21, 14.56], [-14.84, 1.26, 15.09], [-14.84, 3.78, 15.25], [-12.18, 0.69, 15.79], [-11.19, 2.52, 16.31], [-13.88, 0.0, 16.65], [-12.9, 3.21, 17.17], [-10.23, 1.26, 17.7], [-10.23, 3.78, 17.86], [-12.9, 0.69, 18.4], [-13.88, 2.52, 18.92], [-11.19, 0.0, 19.26], [-12.18, 3.21, 19.78], [-14.88, 1.27, 20.26], [-14.87, 3.84, 20.69], [-12.26, 0.79, 21.03], [-11.3, 2.53, 21.57], [-13.89, 0.12, 22.0], [-12.75, 3.52, 22.59], [-10.07, 1.49, 22.87], [-10.04, 4.04, 23.48], [-12.65, 1.06, 23.69], [-13.83, 2.64, 24.33], [-11.16, 0.2, 24.59], [-12.41, 3.79, 25.38], [-14.92, 1.45, 25.51], [-5.0, 3.82, 7.54], [-7.57, 1.13, 7.73], [-8.83, 2.53, 8.48], [-6.24, 4.99, 8.66], [-7.31, 3.43, 9.34], [-9.95, 1.29, 9.59], [-9.92, 3.79, 10.13], [-7.29, 0.84, 10.47], [-6.21, 2.52, 11.07], [-8.85, 5.01, 11.39], [-7.85, 3.27, 11.96], [-5.2, 1.26, 12.38], [-5.21, 3.77, 12.69], [-7.88, 0.69, 13.18], [-8.86, 2.52, 13.7], [-6.18, 0.0, 14.04], [-7.16, 3.21, 14.56], [-9.83, 1.26, 15.09], [-9.83, 3.78, 15.25], [-7.16, 0.69, 15.79], [-6.18, 2.52, 16.31], [-8.86, 0.0, 16.65], [-7.88, 3.21, 17.17], [-5.22, 1.26, 17.7], [-5.22, 3.78, 17.86], [-7.88, 0.69, 18.4], [-8.86, 2.52, 18.92], [-6.18, 0.0, 19.26], [-7.16, 3.21, 19.78], [-9.88, 1.28, 20.3], [-9.88, 3.82, 20.65], [-7.22, 0.79, 21.0], [-6.26, 2.52, 21.54], [-8.89, 0.11, 21.89], [-7.73, 3.51, 22.51], [-5.1, 1.35, 22.81], [-5.09, 3.89, 23.33], [-7.65, 1.11, 23.61], [-8.73, 2.67, 24.26], [-6.14, 0.16, 24.44], [-7.49, 3.93, 25.27], [-9.97, 1.58, 25.48], [-20.04, 3.82, 7.54], [-2.55, 1.13, 7.73], [-3.81, 2.53, 8.48], [-1.22, 4.99, 8.66], [-2.29, 3.43, 9.34], [-4.93, 1.29, 9.59], [-4.91, 3.79, 10.13], [-2.28, 0.84, 10.47], [-1.2, 2.52, 11.07], [-3.84, 5.01, 11.39], [-2.84, 3.27, 11.96], [-0.18, 1.26, 12.38], [-0.19, 3.77, 12.69], [-2.87, 0.69, 13.18], [-3.85, 2.52, 13.7], [-1.17, 0.0, 14.04], [-2.15, 3.21, 14.56], [-4.81, 1.26, 15.09], [-4.81, 3.78, 15.25], [-2.15, 0.69, 15.79], [-1.17, 2.52, 16.31], [-3.85, 0.0, 16.65], [-2.87, 3.21, 17.17], [-0.2, 1.26, 17.7], [-0.2, 3.78, 17.86], [-2.87, 0.69, 18.4], [-3.85, 2.52, 18.92], [-1.17, 0.0, 19.26], [-2.15, 3.21, 19.78], [-4.84, 1.25, 20.29], [-4.84, 3.77, 20.58], [-2.19, 0.77, 20.96], [-1.13, 2.44, 21.53], [-3.84, 0.04, 21.82], [-2.66, 3.47, 22.51], [-0.08, 1.07, 22.79], [-0.12, 3.57, 23.28], [-2.7, 0.97, 23.5], [-3.77, 2.53, 24.14], [-1.27, 4.9, 24.25], [-2.57, 3.69, 25.29], [-4.89, 1.4, 25.41], [-15.03, 3.82, 7.54], [-17.6, 1.13, 7.73], [-18.86, 2.53, 8.48], [-16.27, 4.99, 8.66], [-17.34, 3.43, 9.34], [-19.98, 1.29, 9.59], [-19.95, 3.79, 10.13], [-17.32, 0.84, 10.47], [-16.24, 2.52, 11.07], [-18.88, 5.01, 11.39], [-17.88, 3.27, 11.96], [-15.23, 1.26, 12.38], [-15.24, 3.77, 12.69], [-17.91, 0.69, 13.18], [-18.89, 2.52, 13.7], [-16.21, 0.0, 14.04], [-17.19, 3.21, 14.56], [-19.86, 1.26, 15.09], [-19.86, 3.78, 15.25], [-17.19, 0.69, 15.79], [-16.21, 2.52, 16.31], [-18.89, 0.0, 16.65], [-17.91, 3.21, 17.17], [-15.25, 1.26, 17.7], [-15.25, 3.78, 17.86], [-17.91, 0.69, 18.4], [-18.89, 2.52, 18.92], [-16.21, 0.0, 19.26], [-17.19, 3.21, 19.78], [-19.85, 1.24, 20.28], [-19.85, 3.75, 20.57], [-17.18, 0.66, 21.08], [-16.24, 2.46, 21.49], [-18.79, 4.87, 21.92], [-17.81, 3.15, 22.55], [-14.95, 1.67, 22.8], [-15.09, 4.18, 23.88], [-17.7, 0.66, 23.88], [-18.88, 2.23, 24.24], [-16.38, 4.99, 25.22], [-17.75, 3.34, 25.38], [-0.17, 1.04, 25.4], [-3.84, 2.59, 48.46], [-6.66, 0.08, 48.3], [-9.97, 2.59, 48.2], [-1.32, 2.59, 47.3], [-6.55, 2.6, 47.0], [-8.83, 0.07, 46.12], [-2.17, 0.07, 46.24], [-4.01, 2.6, 45.47], [-5.92, 0.07, 45.11], [-7.96, 2.59, 44.42], [-1.27, 2.59, 44.33], [-3.36, 0.08, 43.67], [-8.62, 0.07, 43.15], [-0.63, 0.07, 42.49], [-3.96, 2.59, 42.49], [-5.96, 0.07, 41.87], [-7.91, 2.6, 41.25], [-19.94, 2.59, 40.63], [-3.21, 0.08, 40.63], [-5.25, 2.59, 39.97], [-0.51, 0.07, 39.4], [-2.55, 2.59, 38.74], [-5.87, 0.08, 38.73], [-7.88, 2.59, 38.12], [-19.85, 2.6, 37.5], [-1.79, 0.07, 36.88], [-5.12, 2.6, 36.87], [-7.17, 0.07, 36.21], [-2.42, 2.59, 35.65], [-4.46, 0.07, 34.99], [-7.79, 2.59, 34.98], [-19.82, 2.59, 34.36], [-1.71, 0.08, 33.74], [-3.71, 2.59, 33.13], [-7.04, 0.08, 33.12], [-9.08, 2.59, 32.46], [-4.37, 0.09, 32.02], [-6.49, 2.61, 31.28], [-19.83, 2.6, 31.28], [-1.81, 0.14, 30.55], [-3.74, 2.68, 30.19], [-5.65, 0.12, 29.38], [-9.03, 2.47, 29.38], [-1.15, 2.78, 28.88], [-6.45, 2.63, 28.44], [-8.13, 4.94, 27.36], [-1.22, 0.32, 27.42], [-3.84, 2.68, 27.25], [-13.87, 0.08, 48.46], [-16.69, 2.6, 48.3], [-20.0, 0.08, 48.2], [-11.35, 0.08, 47.3], [-16.58, 0.08, 47.0], [-18.86, 2.59, 46.12], [-12.2, 2.59, 46.24], [-14.03, 0.08, 45.47], [-15.95, 2.59, 45.11], [-17.99, 0.07, 44.42], [-11.3, 0.07, 44.33], [-13.39, 2.59, 43.67], [-18.65, 2.59, 43.15], [-10.66, 2.59, 42.49], [-13.99, 0.08, 42.49], [-15.99, 2.59, 41.87], [-17.94, 0.08, 41.25], [-9.91, 0.07, 40.63], [-13.24, 2.6, 40.63], [-15.28, 0.07, 39.97], [-10.54, 2.59, 39.4], [-12.58, 0.07, 38.74], [-15.9, 2.59, 38.73], [-17.91, 0.07, 38.12], [-9.82, 0.08, 37.5], [-11.82, 2.59, 36.88], [-15.15, 0.08, 36.87], [-17.2, 2.59, 36.21], [-12.45, 0.07, 35.65], [-14.49, 2.59, 34.99], [-17.82, 0.08, 34.98], [-9.79, 0.07, 34.36], [-11.74, 2.6, 33.74], [-13.74, 0.07, 33.13], [-17.07, 2.6, 33.12], [-19.11, 0.07, 32.46], [-14.44, 2.58, 31.82], [-16.46, 0.06, 31.09], [-9.71, 0.04, 31.14], [-11.81, 2.58, 30.42], [-13.67, 0.03, 30.09], [-15.52, 2.52, 28.92], [-19.04, 0.02, 29.46], [-11.16, 0.11, 28.67], [-16.49, 5.03, 27.96], [-18.29, 2.67, 27.49], [-11.23, 2.67, 27.13], [-13.64, 0.11, 27.01]], "relaxed_positions_A": [[-10.01, 3.82, 7.54], [-12.58, 1.13, 7.73], [-13.84, 2.53, 8.48], [-11.25, 4.99, 8.66], [-12.32, 3.43, 9.34], [-14.96, 1.29, 9.59], [-14.93, 3.79, 10.13], [-12.31, 0.84, 10.47], [-11.23, 2.52, 11.07], [-13.87, 5.01, 11.39], [-12.86, 3.27, 11.96], [-10.21, 1.26, 12.38], [-10.22, 3.77, 12.69], [-12.9, 0.69, 13.18], [-13.88, 2.52, 13.7], [-11.19, 0.0, 14.04], [-12.18, 3.21, 14.56], [-14.84, 1.26, 15.09], [-14.84, 3.78, 15.25], [-12.18, 0.69, 15.79], [-11.19, 2.52, 16.31], [-13.88, 0.0, 16.65], [-12.9, 3.21, 17.17], [-10.23, 1.26, 17.7], [-10.23, 3.78, 17.86], [-12.9, 0.69, 18.4], [-13.88, 2.52, 18.92], [-11.19, 0.0, 19.26], [-12.18, 3.21, 19.78], [-14.88, 1.27, 20.21], [-14.83, 3.82, 20.68], [-12.23, 0.73, 21.07], [-11.28, 2.5, 21.54], [-13.81, -0.01, 22.09], [-12.72, 3.38, 22.62], [-9.88, 1.78, 22.75], [-9.97, 4.31, 23.72], [-12.55, 0.93, 23.85], [-13.81, 2.5, 24.37], [-11.19, 0.14, 25.03], [-12.54, 3.64, 25.48], [-14.95, 1.32, 25.46], [-5.0, 3.82, 7.54], [-7.57, 1.13, 7.73], [-8.83, 2.53, 8.48], [-6.24, 4.99, 8.66], [-7.31, 3.43, 9.34], [-9.95, 1.29, 9.59], [-9.92, 3.79, 10.13], [-7.29, 0.84, 10.47], [-6.21, 2.52, 11.07], [-8.85, 5.01, 11.39], [-7.85, 3.27, 11.96], [-5.2, 1.26, 12.38], [-5.21, 3.77, 12.69], [-7.88, 0.69, 13.18], [-8.86, 2.52, 13.7], [-6.18, 0.0, 14.04], [-7.16, 3.21, 14.56], [-9.83, 1.26, 15.09], [-9.83, 3.78, 15.25], [-7.16, 0.69, 15.79], [-6.18, 2.52, 16.31], [-8.86, 0.0, 16.65], [-7.88, 3.21, 17.17], [-5.22, 1.26, 17.7], [-5.22, 3.78, 17.86], [-7.88, 0.69, 18.4], [-8.86, 2.52, 18.92], [-6.18, 0.0, 19.26], [-7.16, 3.21, 19.78], [-9.89, 1.3, 20.24], [-9.88, 3.86, 20.66], [-7.25, 0.82, 20.97], [-6.31, 2.54, 21.59], [-8.9, 0.18, 21.95], [-7.71, 3.64, 22.51], [-5.03, 1.43, 22.77], [-5.05, 3.97, 23.34], [-7.52, 1.26, 23.56], [-8.7, 2.76, 24.29], [-6.09, 0.25, 24.47], [-7.42, 4.03, 25.25], [-9.98, 1.74, 25.44], [-20.04, 3.82, 7.54], [-2.55, 1.13, 7.73], [-3.81, 2.53, 8.48], [-1.22, 4.99, 8.66], [-2.29, 3.43, 9.34], [-4.93, 1.29, 9.59], [-4.91, 3.79, 10.13], [-2.28, 0.84, 10.47], [-1.2, 2.52, 11.07], [-3.84, 5.01, 11.39], [-2.84, 3.27, 11.96], [-0.18, 1.26, 12.38], [-0.19, 3.77, 12.69], [-2.87, 0.69, 13.18], [-3.85, 2.52, 13.7], [-1.17, 0.0, 14.04], [-2.15, 3.21, 14.56], [-4.81, 1.26, 15.09], [-4.81, 3.78, 15.25], [-2.15, 0.69, 15.79], [-1.17, 2.52, 16.31], [-3.85, 0.0, 16.65], [-2.87, 3.21, 17.17], [-0.2, 1.26, 17.7], [-0.2, 3.78, 17.86], [-2.87, 0.69, 18.4], [-3.85, 2.52, 18.92], [-1.17, 0.0, 19.26], [-2.15, 3.21, 19.78], [-4.84, 1.25, 20.25], [-4.85, 3.77, 20.59], [-2.2, 0.79, 20.91], [-1.12, 2.42, 21.55], [-3.84, 0.08, 21.8], [-2.58, 3.58, 22.5], [-0.03, 1.01, 22.72], [-0.08, 3.51, 23.28], [-2.6, 1.1, 23.4], [-3.73, 2.59, 24.12], [-1.28, 4.88, 24.17], [-2.56, 3.76, 25.26], [-4.74, 1.42, 25.37], [-15.03, 3.82, 7.54], [-17.6, 1.13, 7.73], [-18.86, 2.53, 8.48], [-16.27, 4.99, 8.66], [-17.34, 3.43, 9.34], [-19.98, 1.29, 9.59], [-19.95, 3.79, 10.13], [-17.32, 0.84, 10.47], [-16.24, 2.52, 11.07], [-18.88, 5.01, 11.39], [-17.88, 3.27, 11.96], [-15.23, 1.26, 12.38], [-15.24, 3.77, 12.69], [-17.91, 0.69, 13.18], [-18.89, 2.52, 13.7], [-16.21, 0.0, 14.04], [-17.19, 3.21, 14.56], [-19.86, 1.26, 15.09], [-19.86, 3.78, 15.25], [-17.19, 0.69, 15.79], [-16.21, 2.52, 16.31], [-18.89, 0.0, 16.65], [-17.91, 3.21, 17.17], [-15.25, 1.26, 17.7], [-15.25, 3.78, 17.86], [-17.91, 0.69, 18.4], [-18.89, 2.52, 18.92], [-16.21, 0.0, 19.26], [-17.19, 3.21, 19.78], [-19.87, 1.26, 20.23], [-19.85, 3.76, 20.57], [-17.16, 0.64, 21.06], [-16.17, 2.42, 21.52], [-18.7, 4.79, 21.95], [-17.78, 3.06, 22.53], [-14.89, 1.55, 22.77], [-15.08, 4.04, 23.79], [-17.71, 0.56, 23.83], [-18.88, 2.14, 24.24], [-16.39, 4.86, 25.17], [-17.72, 3.22, 25.34], [-0.18, 0.98, 25.33], [-3.89, 2.5, 48.37], [-6.71, -0.01, 48.21], [-10.02, 2.5, 48.11], [-1.36, 2.5, 47.21], [-6.59, 2.51, 46.91], [-8.88, -0.02, 46.03], [-2.21, -0.02, 46.16], [-4.05, 2.5, 45.38], [-5.96, -0.02, 45.02], [-8.0, 2.5, 44.33], [-1.31, 2.49, 44.25], [-3.41, -0.02, 43.58], [-8.67, -0.02, 43.07], [-0.68, -0.02, 42.4], [-4.0, 2.5, 42.4], [-6.01, -0.02, 41.78], [-7.95, 2.51, 41.16], [-19.98, 2.5, 40.54], [-3.25, -0.01, 40.54], [-5.3, 2.5, 39.88], [-0.55, -0.02, 39.31], [-2.6, 2.49, 38.65], [-5.92, -0.02, 38.65], [-7.93, 2.5, 38.03], [-19.9, 2.51, 37.41], [-1.84, -0.02, 36.79], [-5.17, 2.51, 36.79], [-7.21, -0.02, 36.13], [-2.47, 2.5, 35.56], [-4.51, -0.02, 34.9], [-7.83, 2.5, 34.89], [-19.87, 2.5, 34.28], [-1.75, -0.01, 33.66], [-3.75, 2.5, 33.04], [-7.08, -0.01, 33.03], [-9.13, 2.5, 32.37], [-4.38, -0.01, 31.92], [-6.48, 2.51, 31.2], [-19.87, 2.51, 31.22], [-1.84, 0.01, 30.49], [-3.73, 2.52, 30.13], [-5.58, -0.02, 29.32], [-8.93, 2.35, 29.2], [-1.11, 2.64, 28.78], [-6.37, 2.47, 28.35], [-7.89, 4.87, 27.37], [-1.26, 0.17, 27.33], [-3.77, 2.61, 27.23], [-13.92, -0.02, 48.37], [-16.74, 2.51, 48.21], [-20.05, -0.02, 48.11], [-11.39, -0.02, 47.21], [-16.62, -0.01, 46.91], [-18.91, 2.5, 46.03], [-12.24, 2.5, 46.16], [-14.08, -0.01, 45.38], [-15.99, 2.5, 45.02], [-18.03, -0.02, 44.33], [-11.34, -0.02, 44.25], [-13.44, 2.5, 43.58], [-18.7, 2.5, 43.07], [-10.71, 2.49, 42.4], [-14.03, -0.02, 42.4], [-16.04, 2.5, 41.78], [-17.98, -0.01, 41.16], [-9.96, -0.02, 40.54], [-13.28, 2.51, 40.54], [-15.33, -0.02, 39.88], [-10.58, 2.5, 39.31], [-12.62, -0.02, 38.65], [-15.95, 2.5, 38.65], [-17.96, -0.02, 38.03], [-9.87, -0.01, 37.41], [-11.87, 2.5, 36.79], [-15.2, -0.01, 36.79], [-17.24, 2.5, 36.13], [-12.5, -0.02, 35.56], [-14.54, 2.49, 34.9], [-17.86, -0.02, 34.89], [-9.84, -0.02, 34.28], [-11.78, 2.51, 33.66], [-13.78, -0.02, 33.04], [-17.11, 2.51, 33.03], [-19.16, -0.02, 32.37], [-14.4, 2.5, 31.64], [-16.5, -0.05, 31.02], [-9.64, -0.05, 30.99], [-11.75, 2.48, 30.39], [-13.63, -0.04, 30.0], [-15.59, 2.42, 28.86], [-19.11, -0.02, 29.38], [-11.12, 0.13, 28.23], [-16.54, 4.92, 27.85], [-18.39, 2.61, 27.47], [-11.27, 2.65, 27.13], [-13.77, 0.0, 27.01]], "largest_force_eV_per_A": 0.063}, "notes_on_the_results": {"warnings": ["HfO₂'s bare levels, and so the dipole, are those of its partly filled plane, and may be far from a real surface's. So may the line-up, where the crystals hardly bond."]}, "run_times": ["structure search with the learned potential PET-MAD and D3 (264 atoms): 764 s on 16 vCPUs (AMD EPYC).", "r²SCAN+rVV10 potentials and edges of a bulk crystal in our DFT code, 2 runs (8 to 12 atoms): 10 to 24 s each on 16 vCPUs (Intel Xeon).", "HSE06 band edges of a bulk crystal in our DFT code, 2 runs (8 to 12 atoms): 6 to 11 s each on 16 vCPUs (AMD EPYC).", "r²SCAN+rVV10 relaxation of a slab in our DFT code, 2 runs (264 atoms): 2,044 to 2,188 s each on 60 vCPUs (Intel Xeon).", "r²SCAN+rVV10 single point of a slab in our DFT code, 2 runs (264 atoms): 229 to 233 s each on 60 vCPUs (Intel Xeon).", "r²SCAN+rVV10 relaxation of a slab in our DFT code, 3 runs (96 to 168 atoms): 69 to 583 s each on 16 vCPUs (Intel Xeon).", "r²SCAN+rVV10 single point of a slab in our DFT code, 3 runs (96 to 168 atoms): 62 to 256 s each on 16 vCPUs (Intel Xeon)."]}